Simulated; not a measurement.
{"formula": "Ba2Pa2O7", "space_group": "Imma", "property": "effective masses", "method": {"name": "r²SCAN without spin–orbit coupling or phonons, as the bare bands' conductivity masses, averaged over each edge's carriers at 300 K", "program": "The DFT code and BoltzTraP2 26.3.1"}, "notes": ["A carrier's mass is the harmonic mean over directions.", "The distance to the next band is the least at one k-point, among the states within 0.1 eV of the edge.", "In reality an actinide's 5f bands are much changed by spin–orbit coupling and by correlation, which are left out, so the figures for any edge that is made of them are only a rough guide.", "Coordinates of k are in the reciprocal axes of the conventional cell.", "The remaining notes are on the crystal's structure and ground state.", "Few compounds of Pa have been made, so a missing competing phase is likelier than usual.", "Where empty 5f levels set the gap, that in r²SCAN can be far narrower than a hybrid functional's, and we haven't tested it against measurement.", "With spin–orbit coupling a gap in r²SCAN is usually too narrow, so it needn't be nearer the real one than the gap without."], "caution": "Some of these results are doubtful; see the notes after them.", "structure": {"cell": {"a": 8.253, "b": 11.424, "c": 8.292}, "sites": [["Ba", "4a", 0, 0, 0], ["Ba", "4c", 0.25, 0.25, 0.25], ["Pa", "4b", 0, 0, 0.5], ["Pa", "4d", 0.25, 0.25, 0.75], ["O", "4e", 0, 0.25, 0.8381], ["O", "8h", 0, 0.0938, 0.2822], ["O", "16j", 0.2054, 0.1189, 0.5656]], "relaxed_in": "r²SCAN", "starting_structure": "a guess, made by putting other elements into another crystal's structure, and relaxing or resizing it with learned potentials"}, "values": {"electron_mass_mₑ": 7.4, "electron_masses_by_direction_mₑ": {"along c": 3.8, "along a": 9.9, "along b": 24}, "electron_density_of_states_mass_mₑ": 9.5, "effective_density_of_conduction_states_at_300_K_per_cm3": 7.3e+20, "conduction_bottom_at": "near k = (0, 0.03, 0.53)", "distance_to_the_next_conduction_band_eV": 0.06, "hole_mass_mₑ": 1.1, "hole_masses_by_direction_mₑ": {"along a": 0.91, "along b": 1.0, "along c": 1.6}, "hole_density_of_states_mass_mₑ": 1.1, "effective_density_of_valence_states_at_300_K_per_cm3": 2.9e+19, "valence_top_at": "Γ", "distance_to_the_next_valence_band_eV": 0.04}, "ground_state": {"method": "r²SCAN", "program": "dft", "energy_above_hull_meV_per_atom": 0, "magnetic_order": "none"}, "notes_on_the_results": {"on_the_method": {"known_error": "We have no test on bands as narrow as its electrons', whose masses depend strongly on the functional, and whose real carriers often hop as small polarons."}}, "run_times": {"this_property": ["r²SCAN single point with band energies, 5 runs (22 atoms, 3×3×3 k-mesh): from 29 s (bands at 27 k-points) to 85 s (bands at 320 k-points) on 16 vCPUs (Intel Xeon), summing to 4.1 min.", "r²SCAN single point with band energies (22 atoms, 3×3×3 k-mesh, bands at 1 k-point): 17 s on 4 vCPUs (Intel Xeon).", "BoltzTraP2, band interpolation and Boltzmann transport (22 atoms, 8 bands, 278 irreducible k-points): 6 s on 4 vCPUs (AMD EPYC).", "Together these used 68 vCPU-minutes."]}}